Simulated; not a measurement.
{"property": "segregation of a dopant, solute or vacancy to a planar fault", "host": "InP", "host_structure": "zinc-blende", "fault": "intrinsic stacking fault on (1 1 1)", "guest": "S on a site of P, at a charge of +1", "series": ["Guests on sites of P at the intrinsic stacking fault on (1 1 1) in zinc-blende InP"], "definition": "A segregation energy is that of the cell with the guest at a site, less that with it at the reference, 13.3 Å from the fault's middle. A negative one means that the fault binds the guest. The cell has a uniform background of opposite charge, and no free carriers. The record is for this charge alone, which needn't be the stable one. The fault is polar: in r²SCAN an electron's potential energy steps by +0.033 eV across it, as the height rises towards the cation face. So a positive guest lies 0.033 eV higher anywhere below the fault, until free carriers screen the step. Its energies are shifted to count from the crystal on the other side, with the repeated cell's own field taken out. Every method takes r²SCAN's step, so they agree more than they otherwise would. ", "method": "r²SCAN in VASP 6.6.1, with plane waves and PAW, in a fixed periodic cell of 192 sites, in which the faults lie 27 Å apart and the guest 14.6 Å from its images. The learned potential PET-MAD, which knows no charge, relaxed 20 starts, with the guest or its neighbours pushed off each site. r²SCAN relaxed every atom, from each ideal site, shaken and without symmetry. It took the PAW files P, In and S, and our own optimiser moved the atoms. Any Bader charges are critic2's, on VASP's grid, and any moments are within the PAW spheres. The plane waves had a cutoff of 350 eV, with Gaussian smearing of 0.01 eV, and energies are taken to zero width. The k-mesh was 2×2×1, shifted off Γ. Each final structure was run with and without spin, unless it had closed shells and a gap of over 0.4 eV, and the lower state kept. HSE06 and PBEsol repeated the main sites as single points on r²SCAN's structures, at 350 and 350 eV. The structures were scaled by 0.998 for PBEsol, which brings the pure host to that functional's own volume. HSE06 began from r²SCAN's spin, at the one k-point (¼, ¼, ¼) and with a coarser grid for the orbitals, and its energies add r²SCAN's change from those to its own mesh and grid. There is no spin–orbit coupling, and no vibration or temperature. Neighbours are listed out to 3.14 Å, or to 1.22 times the nearest one's distance if that is more. The clean fault's and the perfect crystal's values are from smaller cells, with their own meshes and cutoffs. VASP's warning BRMIX is harmless where it comes from starting a charged cell with neutral atoms' densities.", "known_errors": "No segregation energy has been checked against a measurement. Wider or longer cells moved ten guests' energies by 0.003 eV (3%) on average, and at most by 0.019. A search with about three times the starts, and harder shakes, changed one of 32 cases drawn at random by over 0.01 eV: an interstitial H, by 0.08. None of those guests had a lone pair. Any checks and tests that are quoted were made in another program, our DFT code, on like cells. On 33 cases in semiconductors, the two programs' segregation energies differed on average by 0.005 eV (2%) in r²SCAN and 0.004 (2%) in HSE06, and at most by 0.04 of 1.5 eV.", "segregation_energy_on_the_site_nearest_the_fault's_middle_eV": {"r2SCAN": 0.007, "HSE06": 0.009, "PBEsol": 0.007}, "agreement": "Every method is within 0.01 of zero.", "lowest_site_near_the_fault": {"height_ang": 3.01, "segregation_energy_eV": {"r2SCAN": -0.007, "HSE06": -0.008, "PBEsol": -0.006}}, "sites": [{"height_ang": -0.43, "segregation_energy_eV": {"r2SCAN": 0.007, "HSE06": 0.009, "PBEsol": 0.007}, "r2SCAN": {"without_the_guest": {"stacking": "hexagonal", "neighbours_ang": "3 In at 2.576, 1 In at 2.581"}, "neighbours_ang": "3 In at 2.666, 1 In at 2.670", "move_off_the_site_ang": 0.0, "bader_charge_e": -0.9, "gap_on_a_mesh_that_misses_the_band_edges_eV": 1.73}}, {"height_ang": 3.01, "segregation_energy_eV": {"r2SCAN": -0.007, "HSE06": -0.008, "PBEsol": -0.006}, "r2SCAN": {"without_the_guest": {"stacking": "hexagonal", "neighbours_ang": "3 In at 2.574, 1 In at 2.581"}, "neighbours_ang": "3 In at 2.664, 1 In at 2.671", "move_off_the_site_ang": 0.01, "bader_charge_e": -0.9, "gap_on_a_mesh_that_misses_the_band_edges_eV": 1.73}}, {"height_ang": -3.87, "segregation_energy_eV": {"r2SCAN": 0.031}, "r2SCAN": {"without_the_guest": {"stacking": "cubic", "neighbours_ang": "4 In at 2.576"}, "neighbours_ang": "4 In at 2.666", "move_off_the_site_ang": 0.0, "bader_charge_e": -0.9, "gap_on_a_mesh_that_misses_the_band_edges_eV": 1.68}}, {"height_ang": -10.74, "segregation_energy_eV": {"r2SCAN": 0.033}, "r2SCAN": {"without_the_guest": {"stacking": "cubic", "neighbours_ang": "4 In at 2.575"}, "neighbours_ang": "4 In at 2.665", "move_off_the_site_ang": 0.0, "bader_charge_e": -0.9, "gap_on_a_mesh_that_misses_the_band_edges_eV": 1.64}}, {"height_ang": 13.31, "role": "the reference", "stands_at_eV": 0.0, "r2SCAN": {"without_the_guest": {"stacking": "cubic", "neighbours_ang": "4 In at 2.575"}, "neighbours_ang": "4 In at 2.665", "move_off_the_site_ang": 0.0, "bader_charge_e": -0.9, "gap_on_a_mesh_that_misses_the_band_edges_eV": 1.64}}], "clean_fault_r2SCAN": {"energy_mJ_per_m2": 17.8, "expansion_along_the_normal_ang": 0.016, "volume_for_each_site_ang3": 26.3}, "perfect_crystal_r2SCAN": {"space_group": "F-43m (216)", "unstrained_cell_to_which_the_indices_refer": {"a_ang": 5.946, "b_ang": 5.946, "c_ang": 5.946, "alpha": 90.0, "beta": 90.0, "gamma": 90.0}, "bulk_modulus_at_fixed_shape_and_sites_GPa": 70, "unstrained_gap_on_its_own_denser_mesh_eV": 0.94}, "structures_r2SCAN": {"about": "The atoms are those nearest the guest, in Å from it, with z along the fault's normal.", "cell_ang": [[12.614, -7.283, 0.0], [0.0, 14.566, 0.0], [0.0, 0.0, 27.482]], "at_a_height_of_-0.43_ang": ["S 0.000 0.000 0.000", "In -2.176 1.257 0.888", "In 2.177 1.257 0.888", "In 0.000 -2.513 0.888", "In 0.001 0.000 -2.670", "P 4.201 -0.018 -0.012", "P -2.116 -3.629 -0.012", "P 2.116 -3.629 -0.012", "P -4.201 -0.019 -0.012", "P 2.085 3.648 -0.011", "P -2.085 3.648 -0.012", "P 0.000 -2.439 -3.428", "P -2.112 1.220 -3.428", "P 2.113 1.220 -3.428", "P 2.096 1.210 3.445", "P 0.001 -2.419 3.446", "P -2.095 1.210 3.446", "In 0.001 0.000 4.318"], "at_the_reference": ["S 0.000 0.000 0.000", "In 2.175 -1.256 0.890", "In -2.176 -1.256 0.890", "In 0.000 2.512 0.890", "In 0.000 0.001 -2.666", "P 2.086 -1.205 3.440", "P -0.002 2.410 3.440", "P -2.090 -1.205 3.440", "P 2.113 3.632 -0.012", "P 4.201 0.015 -0.012", "P 2.087 -3.646 -0.011", "P 2.111 1.220 -3.422", "P 0.000 -2.438 -3.422", "P -2.089 -3.646 -0.012", "P -2.112 1.220 -3.422", "P -4.202 0.015 -0.012", "P -2.114 3.631 -0.011"]}, "run_times": ["r²SCAN relaxation of the perfect crystal, in VASP (2 atoms): 128 s on 16 vCPUs (AMD EPYC).", "r²SCAN relaxation of a fault, with single points of it and of the perfect crystal, in VASP, 2 runs (16 to 28 atoms): 157 to 460 s each on 32 vCPUs (AMD EPYC).", "a search of a guest's sites and forms on the learned potential PET-MAD (192 atoms): 92 s on 16 vCPUs (AMD EPYC).", "r²SCAN runs of the wide cell without a guest, in VASP, 2 runs (192 atoms): 540 to 2,124 s each on 32 vCPUs (AMD EPYC).", "r²SCAN relaxation and single point of a guest at one site, in VASP, 5 runs (192 atoms): 1,662 to 2,522 s each on 32 vCPUs (AMD EPYC).", "HSE06 single points on r²SCAN's structures, in VASP, 3 runs (192 atoms): 3,104 to 4,271 s each on 32 vCPUs (AMD EPYC).", "PBEsol search for the perfect crystal's volume, in VASP (2 atoms): 20 s on 16 vCPUs (AMD EPYC).", "PBEsol single points on r²SCAN's structures, in VASP, 3 runs (192 atoms): 212 to 305 s each on 32 vCPUs (AMD EPYC, Intel Xeon)."]}